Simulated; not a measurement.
{"formula": "FrAs4O6I", "space_group": "P6/mmm", "property": "orbital make-up of the electronic states", "method": {"name": "r²SCAN+rVV10, with Löwdin's projections of the states", "program": "our DFT code", "known_error": "In our tests on 61 crystals, our DFT code and VASP agreed within 0.05 eV on a centre and 1 point on a share nine times in ten, but another choice of orbitals often changes a share by 10 to 60% of itself, and typically moves a centre by 0.1 eV, or by 0.3 for an early metal's d and 0.7 for a metal's p."}, "notes": ["Our DFT code projects the states on free atoms' orbitals, made orthogonal by Löwdin's method, and our own script averages over energy, so counts and shares are approximate.", "A shell's centre is the mean energy of the middle 80% of its filled states, over all its element's atoms, and its marks are the means around their 10% and 90% points. Its count includes its share of the bonds, so a formally empty shell has one too.", "What a shell has below the lowest energy that is counted, as in the 2s bands of N, O and F, is left out, so its count can be short.", "Energies are from the valence-band top, and states are counted down to −12 eV, or −17 for As 4s. A shell may have gaps between its marks, so its centre is a mean and needn't be a level. Weight in a distant band can pull a mark far out, and the centre too.", "The shares of the highest filled and the lowest empty state are means over any states that are degenerate with them. Those within 0.3 eV can differ, since a flatter band nearby can outweigh that state.", "The rest of the states lies in shells that aren't named, such as most elements' outer s, or in no orbital, as between the atoms. Most metals' empty p shells aren't projected on, so their neighbours' counts and shares take in part of that weight.", "These states are calculated without spin–orbit coupling, which would split I 5p.", "The remaining notes are on the crystal's structure and ground state.", "Nearly all the compounds of Fr from which the hull is built are copies of like elements' compounds, so a missing competing phase is likelier than usual.", "The gap in r²SCAN+rVV10 is typically 20 to 30% too narrow, by our tests."], "values": {"filled_shells": {"As 4s": {"electrons_per_atom": 1.4, "centre_eV": -7.92, "lower_mark_eV": -12.0, "upper_mark_eV": -1.3}, "As 4p": {"electrons_per_atom": 1.8, "centre_eV": -4.89, "lower_mark_eV": -7.5, "upper_mark_eV": -1.7}, "O 2p": {"electrons_per_atom": 4.8, "centre_eV": -4.28, "lower_mark_eV": -8.0, "upper_mark_eV": -1.9}, "I 5p": {"electrons_per_atom": 5.5, "centre_eV": -1.39, "lower_mark_eV": -2.9, "upper_mark_eV": -0.4}}, "shares_within_0.3_eV_of_the_valence_band_top_percent": {"I 5p": 57, "O 2p": 18, "As 4s": 15, "As 4p": 8, "the rest": 2}, "shares_within_0.3_eV_of_the_conduction_band_bottom_percent": {"As 4p": 56, "O 2p": 12, "As 4s": 8, "the rest": 25}, "shares_of_the_highest_filled_state_percent": {"I 5p": 57, "O 2p": 18, "As 4s": 17, "As 4p": 7, "the rest": 1}, "shares_of_the_lowest_empty_state_percent": {"As 4p": 53, "As 4s": 13, "O 2p": 3, "the rest": 31}}, "structure": {"cell": {"a": 5.302, "c": 9.848}, "sites": [["Fr", "1a", 0, 0, 0], ["As", "4h", "1/3", "2/3", 0.3027], ["O", "6i", 0.5, 0, 0.2043], ["I", "1b", 0, 0, 0.5]], "relaxed_in": "r²SCAN+rVV10", "starting_structure": "a guess, made by putting other elements into another crystal's structure, with its cell estimated from like compounds, by learned potentials and a fit to DFT's volumes"}, "ground_state": {"method": "r²SCAN+rVV10", "program": "our DFT code", "energy_above_hull_meV_per_atom": 0, "magnetic_order": "none"}, "run_times": {"this_property": ["Our DFT code, r²SCAN+rVV10 single point with density of states (12 atoms, 108 k-points, 864-point k-mesh for the density of states): 15 s on 16 vCPUs (Intel Xeon)."]}}